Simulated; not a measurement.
{"formula": "Sr4P2O", "space_group": "I4/mmm", "property": "lattice thermal conductivity", "of": {"temperature_K": 300}, "method": {"name": "harmonic phonons by finite displacements in r²SCAN+rVV10", "program": "Our DFT code for the forces and phonopy 4.13 for the interpolation, with our own scripts for the force constants and sums", "known_error": "In our tests of r²SCAN, 11 of 136 crystals with a measured structure had an imaginary mode, and in 7 crystals whose lowest mode was at 20i to 73i cm⁻¹, VASP's lay within 9 cm⁻¹ of it."}, "notes": ["Wavevectors q are in the reciprocal axes of the conventional cell.", "The remaining notes are on the crystal's structure and ground state.", "The gap in r²SCAN+rVV10 is typically 20 to 30% too narrow, by our tests."], "caution": "Some of these results are doubtful; see the notes after them.", "values": {"conductivity_W_per_m_K": null}, "structure": {"cell": {"a": 4.785, "c": 15.935}, "sites": [["Sr", "4c", 0, 0.5, 0], ["Sr", "4e", 0, 0, 0.1748], ["P", "4e", 0, 0, 0.3647], ["O", "2a", 0, 0, 0]], "relaxed_in": "r²SCAN+rVV10", "starting_structure": "a guess, made by putting other elements into a known structure and scaling its cell"}, "ground_state": {"method": "r²SCAN+rVV10", "program": "our DFT code", "energy_above_hull_meV_per_atom": 0, "magnetic_order": "none"}, "notes_on_the_results": {"notes": ["No conductivity was calculated, since the Boltzmann equation needs every phonon to be real.", "There are imaginary modes at 1 of the 4 wavevectors that were calculated. The lowest calculated mode is 22i cm⁻¹ at q = (1/2, 1/2, 0). It has 97% of its kinetic energy on Sr. Sr moves furthest. So the crystal would probably distort at 0 K, unless zero-point motion prevents it. Heat can make such a structure stable, which harmonic phonons can't show.", "The remaining notes are on the crystal's structure and ground state.", "The crystal's relaxation began in space group I4mm with 7 atoms in the primitive cell, and ended within 0.03 Å of the higher symmetry of space group I4/mmm."]}, "run_times": {"this_property": ["Our DFT code, r²SCAN+rVV10 single point (7 atoms, 200 k-points): 19 s on 4 vCPUs (Intel Xeon).", "Our DFT code, r²SCAN+rVV10 single point, 24 runs: from 9 s (7 atoms, 200 k-points) to 35 s (14 atoms, 100 k-points) on 16 vCPUs (Intel Xeon), summing to 7.5 min.", "Our DFT code, r²SCAN DFPT permittivity and Born charges with their ground state (7 atoms, 100 k-points, 600-point k-mesh for the density and further k-points of its own for the field's response): 2.2 min on 4 vCPUs (Intel Xeon).", "phonopy, phonon spectrum and thermal properties from given force constants (7 atoms): 2 s on 4 vCPUs (AMD EPYC).", "phonopy, phonon density of states from given force constants (7 atoms): 2 s on 4 vCPUs (AMD EPYC).", "Together these used 2.2 vCPU-hours."]}}